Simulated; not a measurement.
{"property": "segregation of a dopant, solute or vacancy to a planar fault", "host": "SiC", "host_structure": "zinc-blende", "fault": "intrinsic stacking fault on (1 1 1)", "guest": "N on a site of C, at a charge of +1", "series": ["Guests on sites of C at the intrinsic stacking fault on (1 1 1) in zinc-blende SiC"], "definition": "A segregation energy is that of the cell with the guest at a site, less that with it at the reference, 12.9 Å from the fault's middle. A negative one means that the fault binds the guest. The cell has a uniform background of opposite charge, and no free carriers. The record is for this charge alone, which needn't be the stable one. The fault is polar: in r²SCAN an electron's potential energy steps by +0.244 eV across it, as the height rises towards the cation face. So a positive guest lies 0.244 eV higher anywhere below the fault, until free carriers screen the step. Its energies are shifted to count from the crystal on the other side, with the repeated cell's own field taken out. Every method takes r²SCAN's step, so they agree more than they otherwise would. ", "method": "r²SCAN in VASP 6.6.1, with plane waves and PAW, in a fixed periodic cell of 264 sites, in which the faults lie 28 Å apart and the guest 10.7 Å from its images. The learned potential PET-MAD, which knows no charge, relaxed 24 starts, with the guest or its neighbours pushed off each site. r²SCAN relaxed every atom, from each ideal site, shaken and without symmetry. It took the PAW files C, Si and N, and our own optimiser moved the atoms. Any Bader charges are critic2's, on VASP's grid, and any moments are within the PAW spheres. The plane waves had a cutoff of 500 eV, with Gaussian smearing of 0.01 eV, and energies are taken to zero width. The k-mesh was 2×2×1, shifted off Γ. Each final structure was run with and without spin, unless it had closed shells and a gap of over 0.4 eV, and the lower state kept. HSE06 and PBEsol repeated the main sites as single points on r²SCAN's structures, at 500 and 500 eV. The structures were scaled by 1.001 for PBEsol, which brings the pure host to that functional's own volume. HSE06 began from r²SCAN's spin, at the one k-point (¼, ¼, ¼) and with a coarser grid for the orbitals, and its energies add r²SCAN's change from those to its own mesh and grid. There is no spin–orbit coupling, and no vibration or temperature. Neighbours are listed out to 2.30 Å, or to 1.22 times the nearest one's distance if that is more. The clean fault's and the perfect crystal's values are from smaller cells, with their own meshes and cutoffs. VASP's warning BRMIX is harmless where it comes from starting a charged cell with neutral atoms' densities.", "known_errors": "No segregation energy has been checked against a measurement. Wider or longer cells moved ten guests' energies by 0.003 eV (3%) on average, and at most by 0.019. A search with about three times the starts, and harder shakes, changed one of 32 cases drawn at random by over 0.01 eV: an interstitial H, by 0.08. None of those guests had a lone pair. Any checks and tests that are quoted were made in another program, our DFT code, on like cells. On 33 cases in semiconductors, the two programs' segregation energies differed on average by 0.005 eV (2%) in r²SCAN and 0.004 (2%) in HSE06, and at most by 0.04 of 1.5 eV.", "segregation_energy_on_the_site_nearest_the_fault's_middle_eV": {"r2SCAN": 0.175, "HSE06": 0.177, "PBEsol": 0.181}, "agreement": "The methods agree on the sign. They span 0.006, or 3% of their mean size.", "lowest_site_near_the_fault": {"height_ang": 4.72, "segregation_energy_eV": {"r2SCAN": 0.003, "HSE06": -0.002, "PBEsol": 0.007}}, "sites": [{"height_ang": -0.32, "segregation_energy_eV": {"r2SCAN": 0.175, "HSE06": 0.177, "PBEsol": 0.181}, "r2SCAN": {"without_the_guest": {"stacking": "hexagonal", "neighbours_ang": "3 Si at 1.886, 1 Si at 1.891"}, "neighbours_ang": "4 Si at 1.912", "move_off_the_site_ang": 0.0, "bader_charge_e": -2.3, "gap_on_a_mesh_that_misses_the_band_edges_eV": 2.14}}, {"height_ang": 2.21, "segregation_energy_eV": {"r2SCAN": 0.038, "HSE06": 0.034, "PBEsol": 0.044}, "r2SCAN": {"without_the_guest": {"stacking": "hexagonal", "neighbours_ang": "3 Si at 1.885, 1 Si at 1.891"}, "neighbours_ang": "4 Si at 1.911", "move_off_the_site_ang": 0.01, "bader_charge_e": -2.3, "gap_on_a_mesh_that_misses_the_band_edges_eV": 2.18}}, {"height_ang": -2.84, "segregation_energy_eV": {"r2SCAN": 0.263}, "r2SCAN": {"without_the_guest": {"stacking": "cubic", "neighbours_ang": "4 Si at 1.887"}, "neighbours_ang": "4 Si at 1.911", "move_off_the_site_ang": 0.0, "bader_charge_e": -2.3, "gap_on_a_mesh_that_misses_the_band_edges_eV": 2.0}}, {"height_ang": 4.72, "segregation_energy_eV": {"r2SCAN": 0.003, "HSE06": -0.002, "PBEsol": 0.007}, "r2SCAN": {"without_the_guest": {"stacking": "cubic", "neighbours_ang": "4 Si at 1.885"}, "neighbours_ang": "4 Si at 1.911", "move_off_the_site_ang": 0.0, "bader_charge_e": -2.3, "gap_on_a_mesh_that_misses_the_band_edges_eV": 2.12}}, {"height_ang": 12.26, "segregation_energy_eV": {"r2SCAN": -0.001}, "r2SCAN": {"without_the_guest": {"stacking": "cubic", "neighbours_ang": "4 Si at 1.885"}, "neighbours_ang": "3 Si at 1.909, 1 Si at 1.914", "move_off_the_site_ang": 0.0, "bader_charge_e": -2.3, "gap_on_a_mesh_that_misses_the_band_edges_eV": 1.85}}, {"height_ang": -12.89, "role": "the reference", "stands_at_eV": 0.244, "r2SCAN": {"without_the_guest": {"stacking": "cubic", "neighbours_ang": "4 Si at 1.885"}, "neighbours_ang": "3 Si at 1.909, 1 Si at 1.915", "move_off_the_site_ang": 0.0, "bader_charge_e": -2.3, "gap_on_a_mesh_that_misses_the_band_edges_eV": 1.8}}], "clean_fault_r2SCAN": {"energy_mJ_per_m2": 17.3, "expansion_along_the_normal_ang": 0.017, "volume_for_each_site_ang3": 10.32}, "perfect_crystal_r2SCAN": {"space_group": "F-43m (216)", "unstrained_cell_to_which_the_indices_refer": {"a_ang": 4.354, "b_ang": 4.354, "c_ang": 4.354, "alpha": 90.0, "beta": 90.0, "gamma": 90.0}, "bulk_modulus_at_fixed_shape_and_sites_GPa": 228, "unstrained_gap_on_its_own_denser_mesh_eV": 1.73}, "structures_r2SCAN": {"about": "The atoms are those nearest the guest, in Å from it, with z along the fault's normal.", "cell_ang": [[9.236, -5.333, 0.0], [0.0, 10.665, 0.0], [0.0, 0.0, 27.668]], "at_a_height_of_-0.32_ang": ["N 0.000 0.000 0.000", "Si 0.000 0.001 -1.912", "Si 1.559 0.900 0.642", "Si 0.000 -1.800 0.643", "Si -1.559 0.900 0.642", "C 1.526 2.653 0.001", "C 3.061 -0.005 0.001", "C 0.000 -1.770 -2.498", "C -1.535 -2.648 0.001", "C 1.535 -2.648 0.001", "C -3.061 -0.005 0.001", "C -1.526 2.654 0.001", "C 1.533 0.886 -2.498", "C -1.533 0.886 -2.498", "C 1.529 0.882 2.511", "C 0.000 -1.765 2.511", "C -1.529 0.882 2.511", "Si 0.000 0.000 3.165"], "at_the_reference": ["N 0.000 0.000 0.000", "Si -1.559 -0.900 0.636", "Si 1.559 -0.900 0.636", "Si 0.000 1.800 0.636", "Si 0.000 0.000 -1.915", "C -1.527 -0.881 2.498", "C 1.527 -0.881 2.498", "C 0.000 1.763 2.498", "C 1.533 0.885 -2.496", "C 3.060 0.003 -0.004", "C 0.000 -1.770 -2.496", "C 1.527 -2.652 -0.004", "C -1.533 0.885 -2.496", "C 1.533 2.649 -0.004", "C -1.527 -2.652 -0.004", "C -3.061 0.003 -0.004", "C -1.533 2.649 -0.004"]}, "run_times": ["r²SCAN relaxation of the perfect crystal, in VASP (2 atoms): 102 s on 16 vCPUs (AMD EPYC).", "r²SCAN relaxation of a fault, with single points of it and of the perfect crystal, in VASP, 2 runs (22 to 40 atoms): 481 to 1,114 s each on 32 vCPUs (AMD EPYC).", "a search of a guest's sites and forms on the learned potential PET-MAD (264 atoms): 164 s on 16 vCPUs (AMD EPYC).", "r²SCAN runs of the wide cell without a guest, in VASP, 2 runs (264 atoms): 752 to 3,918 s each on 32 vCPUs (AMD EPYC, Intel Xeon).", "r²SCAN relaxation and single point of a guest at one site, in VASP, 6 runs (264 atoms): 3,302 to 4,639 s each on 32 vCPUs (AMD EPYC, Intel Xeon).", "HSE06 single points on r²SCAN's structures, in VASP, 4 runs (264 atoms): 1,931 to 2,792 s each on 32 vCPUs (AMD EPYC, Intel Xeon).", "PBEsol search for the perfect crystal's volume, in VASP (2 atoms): 15 s on 16 vCPUs (AMD EPYC).", "PBEsol single points on r²SCAN's structures, in VASP, 4 runs (264 atoms): 337 to 468 s each on 32 vCPUs (AMD EPYC, Intel Xeon)."]}